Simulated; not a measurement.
{"film": "amorphous In–Zn oxide (In:Zn = 1:2)", "defect": "one added O", "series": "Added O atoms in amorphous In–Zn oxide (In:Zn = 1:2), from site to site", "method": "Plane-wave PAW DFT in our DFT code, at the one k-point (¼, ¼, ¼) and at the film's own fixed lattice. r²SCAN found the structures, with the middle of a smooth cutoff at 330 eV in the searches and then at 540 eV. HSE06, DD-PBE0 and HISS are single points at those structures, at 510 eV. DD-PBE0 has 1/ε∞ = 0.249 of exact exchange, by the film's calculated ε∞, and HISS is a double range-separated hybrid. An even number of electrons was relaxed without spin, and then tested for a lower magnetic state in r²SCAN, but in the hybrids only at a peroxide's saddles with a narrow gap. \"HSE06, relaxed\" is no single point, but has each structure converged again in HSE06. At each charge DFT relaxed starting structures about the site. Where a first round of those gave a form of the wanted sort, with an even number of electrons, a learned potential proposed more. The lowest form of that sort was taken, which needn't be the lowest in the cell. Where hops were searched, it then settled, step by step, into any lower minimum that it reaches with its charge kept, either over less than 0.2 eV or, if that minimum is no hop away, by a way no higher than its lowest hop. The film wasn't annealed about it. At −2 the added O is an oxide ion like the rest, and is taken to be the one that is left over when all O are matched to the perfect film's sites by the least movement. At 0 two O are bonded, as a peroxide. The first starts lay within about 3.5 Å of the chosen O, and were followed wherever they relaxed to. The charge −1, which has one hole within 4.2 Å of the added O, was searched from their forms. A single hole counts as trapped if two atoms have at least 0.45 of its spin in r²SCAN, by Hirshfeld's moments. r²SCAN tends to spread a hole, and to distort the film too little about it. It may find none where a hybrid would, and the hybrids' single points may bind one too weakly. That, or a missed form, would make the correlation energy U too low. So a hole was also relaxed in HSE06 directly, with the metals pushed back from one O near the defect, and the spin set there. It began from r²SCAN's lowest minimum, or from the form with no hole, and r²SCAN's starts may include its result. In \"HSE06, relaxed\", levels and comparisons between sites take the lower of the two forms, unless that hole went over 4.2 Å away. Where it's over 0.1 eV the lower, those comparisons leave out the other methods' values that involve this charge, as a film's means always do. They leave out those values in every method where HSE06's hole didn't stay at the defect, and r²SCAN's lies over 0.2 eV above one that spread or went elsewhere. A hop moves the defect by over 1.5 Å, or changes which anions are bonded to each other. It keeps its charge all the way, and in r²SCAN has a barrier back of at least 0.15 eV. Ways on which the charge leaves for a band weren't aimed at, and don't count. An oxide ion often moves by pushing on the next, so any O within 3 Å of it may make that move. But where the spare's own place moves no more than 1.5 Å, it's called a rearrangement, and isn't ranked among the ion's hops. A peroxide's paths were searched without spin, so a lower one on which its two holes part would be missed. A hop's barrier is r²SCAN's highest saddle over the start, with no zero-point energy or correction for images. Where it has several, those within 0.1 eV of that one were tested too, and some lower ones, as where its prefactor is large. So was every saddle at which a peroxide's bond is over 1.6 Å long, or shared with a third O, as the hybrids raise those. Its rate adds the waiting time over any of them that lengthens the wait by a quarter or more in some method. An untested one may still be the slowest. A rate is along that one way, and counts no time in any minimum but the start. A hop's end may fall further. A single hop may be undone, so these aren't the activation energies of diffusion. Climbing-image nudged elastic bands (NEBs) ran towards the likeliest neighbouring minima. A saddle was sought at each hump, and any that converged was relaxed down both sides, until saddles, or NEBs with no hump, joined the two ends, or a few rounds had run. The lowest hops found are given, with each sort of end in turn. Rates are from harmonic transition-state theory with quantum modes and no thermal expansion, times Skodje and Truhlar's tunnelling factor for a parabolic barrier. A prefactor is one saddle's rate divided by exp(−barrier/kT), so it includes the zero-point energy, which the barrier leaves out. Every method's rate has r²SCAN's prefactor, in which any other mode within 15 cm⁻¹ of zero counts as 15. The modes are the whole cell's, at the lower cutoff. Structures and charges are r²SCAN's. A way that was still unjoined after a few rounds of NEBs was dropped, unless those put it under every joined hop, in which case more were run. In, Ga and Zn count as bonded to O, F or N within 2.65, 2.35 and 2.5 Å, and to Cl within 0.35 more. Two anions are bonded within 2.1 Å, or 2.3 with Cl. A metal's count of O leaves out an added O₂. Its bond to O is broken or made if it passes that length by 0.15 Å on both sides.", "film's_making": "The film is modelled by 7 cubic, periodic and stoichiometric cells of 156 atoms, with no surface and no hydrogen of their own. A learned potential cooled each from a melt, at 10 K/ps from 1,900 to 700 K, at no pressure. 1 more of this film's cells was dropped for beginning to crystallise. r²SCAN relaxed the cells to zero pressure, though a cube keeps a shear stress of about 1 GPa, and aged them: it put a vacancy (neutral, and +2) or a proton at each O, or a hydride beside each metal atom, relaxed, undid that and relaxed again, and kept any form that was over 0.04 eV lower with no O–O or metal–metal bond. A wider search can still find lower ones. A sputtered or ALD film isn't made so, and its structure may differ.", "known_errors": "At 14 sites of seven such defects in two compositions, r²SCAN's search was repeated with about twice the starts and paths. Two, of F and Cl in an O's place, found lower starts and hadn't ended. Of the others' 14 lowest barriers, eight stayed within 0.05 eV, and six fell, by 3 to 23%, so a lower hop is often missed. Converged again in cells four times as large, in r²SCAN at the lower cutoff, 13 barriers moved by 0.06 eV (root mean square; 4% of their mean), and one of them by about 20%. Another, which moves 26 atoms, didn't converge there. At the same structures, 94 r²SCAN barriers, none of them O₂'s, differed in VASP by 0.05 eV (root mean square; 4% of their mean), and the oxide ion's by 9%. Against the RPA at the same structures, 131 barriers of F, Cl, N₂ and the oxide ion differed by 8% in r²SCAN, 4% in HSE06, 5% in DD-PBE0 and 14% in HISS (root mean squares, over their mean of 1.3 eV). But 31 of a peroxide were on average 5% under the RPA's in r²SCAN, and 28% over it in HSE06, 33% in DD-PBE0 and 55% in HISS. These defects' prefactors weren't tested, and nor was the harmonic approximation.", "lab_check": "We know of no measured barrier or rate that is surely this defect's, so these values are unchecked.", "cell": {"atoms": "In24 Zn48 O84", "side_Å": 12.53, "film's_density_g/cm³": 6.17}, "site": "cell 2, site 115, an O that was chosen at random, apart from its cell's others, though its defect then led to a lower form of the cell", "charges": [{"charge": "−2", "start": {"it_is": "an oxide ion", "its_anions": [{"atom": "O", "its_metals_(and_how_many_O_each_has)": "Zn at 1.88 Å (4 O), In at 2.09 Å (5 O), In at 2.17 Å (5 O)", "Bader_charge_e": -1.3}]}, "other_charges'_lowest_forms,_with_electrons_at_the_conduction_edge": {"0": {"away_Å": 4.6, "over_this_start,_with_that_move_but_no_barrier_eV": {"r²SCAN": 1.16, "HSE06": 1.44, "DD-PBE0": 2.05, "HISS": 2.37, "HSE06, relaxed": 1.48}}, "−1": {"away_Å": 0.4, "over_this_start,_with_that_move_but_no_barrier_eV": {"HSE06, relaxed": 1.51}}}, "search": "64 relaxations at neighbouring places, 52 NEBs and 46 saddles, some of which may be the same", "hops": [{"hop": "the spare oxide ion moves on", "the_spare's_place_moves,_whichever_O_takes_it,_by_Å": 3.57, "saddles_on_the_way": 5, "film's_change": {"furthest_move": "O by 2.74 Å", "move_over_0.5_Å": "7 O and 4 Zn", "bonds_broken": "4 In–O and 6 Zn–O", "bonds_made": "7 In–O and 9 Zn–O"}, "saddle": {"its_unstable_mode_moves_most": "O", "moving_O's_metals": "Zn at 1.92 Å (4 O), In at 2.00 Å (5 O), In at 2.13 Å (5 O)", "atoms_within_3.5_Å_of_the_moving_O_xyz": "O 0.00 0.00 0.00; Zn -0.25 -0.62 1.80; In 0.95 -1.44 -1.01; In -0.58 2.03 0.29; O -0.55 1.37 2.26; O 0.81 2.39 -1.21; O -0.73 -1.29 -2.53; Zn -2.13 0.06 -2.02; O -2.09 1.84 -1.18; O -1.81 -1.73 1.72; O 0.59 -3.05 0.23; O 1.47 -0.94 2.67; O 3.06 -1.22 -0.37; In 2.69 2.06 -0.38; Zn 1.39 1.17 2.96", "imaginary_wavenumber_cm⁻¹": 66}, "end": {"it_is": "an oxide ion", "its_anions": [{"atom": "O", "its_metals_(and_how_many_O_each_has)": "Zn at 1.90 Å (4 O), Zn at 2.03 Å (5 O), In at 2.08 Å (5 O), In at 2.21 Å (6 O)", "Bader_charge_e": -1.28}]}, "end_over_the_start_eV": {"r²SCAN": 0.49, "HSE06": 0.59, "DD-PBE0": 0.6, "HISS": 0.92, "HSE06, relaxed": 0.55}, "barrier_eV": {"r²SCAN": 0.78, "HSE06": 0.88, "DD-PBE0": 0.9, "HISS": 1.22, "HSE06, relaxed": 0.88}, "barrier's_range_across_methods": {"eV": 0.44, "percent_of_their_mean": 47}, "zero-point_change_eV": -0.1, "rates": {"100 °C": {"prefactor_THz": 40.0, "log10_of_the_rate_per_second": {"r²SCAN": 3.0, "HSE06": 1.7, "DD-PBE0": 1.5, "HISS": -2.9, "HSE06, relaxed": 1.7}, "range_in_decades": 5.9}, "250 °C": {"prefactor_THz": 25.0, "log10_of_the_rate_per_second": {"r²SCAN": 5.8, "HSE06": 4.9, "DD-PBE0": 4.7, "HISS": 1.6, "HSE06, relaxed": 4.9}, "range_in_decades": 4.2}, "400 °C": {"prefactor_THz": 20.0, "log10_of_the_rate_per_second": {"r²SCAN": 7.4, "HSE06": 6.7, "DD-PBE0": 6.6, "HISS": 4.2, "HSE06, relaxed": 6.7}, "range_in_decades": 3.3}}}, {"hop": "the spare oxide ion moves on", "the_spare's_place_moves,_whichever_O_takes_it,_by_Å": 4.2, "saddles_on_the_way": 9, "film's_change": {"furthest_move": "O by 2.42 Å", "move_over_0.5_Å": "7 O, 3 Zn and 2 In", "bonds_broken": "6 In–O and 5 Zn–O", "bonds_made": "6 In–O and 5 Zn–O"}, "saddle": {"its_unstable_mode_moves_most": "O", "moving_O's_metals": "Zn at 1.90 Å (4 O), In at 2.12 Å (5 O), In at 2.20 Å (6 O)", "atoms_within_3.5_Å_of_the_moving_O_xyz": "O 0.00 0.00 0.00; Zn -1.67 0.91 -0.03; In -0.81 -1.95 -0.23; In 2.00 -0.61 0.69; O 1.23 -2.27 -0.39; O -2.54 -0.85 0.72; O 2.09 1.34 1.48; In 1.57 -0.29 -2.55; O 1.22 1.73 -2.29; O -2.22 1.19 -1.86; In 0.50 2.60 1.67; O -1.40 2.72 0.83; O 1.37 -1.65 2.44; Zn -0.59 2.07 -2.53; O 3.17 -0.34 -1.08; O -1.52 -2.21 -2.22", "imaginary_wavenumber_cm⁻¹": 99}, "end": {"it_is": "an oxide ion", "its_anions": [{"atom": "O", "its_metals_(and_how_many_O_each_has)": "In at 2.05 Å (5 O), In at 2.10 Å (5 O), In at 2.14 Å (6 O)", "Bader_charge_e": -1.28}]}, "end_over_the_start_eV": {"r²SCAN": 0.93, "HSE06": 0.94, "DD-PBE0": 0.95, "HISS": 1.1, "HSE06, relaxed": 0.95}, "barrier_eV": {"r²SCAN": 1.12, "HSE06": 1.14, "DD-PBE0": 1.15, "HISS": 1.29, "HSE06, relaxed": 1.14}, "barrier's_range_across_methods": {"eV": 0.18, "percent_of_their_mean": 15}, "zero-point_change_eV": -0.06, "rates": {"100 °C": {"prefactor_THz": 22.0, "log10_of_the_rate_per_second": {"r²SCAN": -1.8, "HSE06": -2.0, "DD-PBE0": -2.1, "HISS": -4.1, "HSE06, relaxed": -2.0}, "range_in_decades": 2.4}, "250 °C": {"prefactor_THz": 18.0, "log10_of_the_rate_per_second": {"r²SCAN": 2.5, "HSE06": 2.3, "DD-PBE0": 2.2, "HISS": 0.8, "HSE06, relaxed": 2.3}, "range_in_decades": 1.7}, "400 °C": {"prefactor_THz": 17.0, "log10_of_the_rate_per_second": {"r²SCAN": 4.9, "HSE06": 4.7, "DD-PBE0": 4.6, "HISS": 3.5, "HSE06, relaxed": 4.7}, "range_in_decades": 1.3}}}], "barriers_of_the_other_hops_that_were_found,_in_r²SCAN_at_the_lower_cutoff_eV": [1.18, 1.32, 1.45, 1.46, 1.73, 1.81], "notes": ["While its hops were searched, it settled 0.50 eV under the first search's lowest form, in r²SCAN, and they start from there."]}, {"charge": "0", "start": {"it_is": "a peroxide ion", "bonds": ["O–O at 1.487 Å"], "its_anions": [{"atom": "O", "its_metals_(and_how_many_O_each_has)": "Zn at 2.30 Å (5 O), In at 2.31 Å (5 O), In at 2.35 Å (6 O)", "Bader_charge_e": -0.71}, {"atom": "O", "its_metals_(and_how_many_O_each_has)": "In at 2.13 Å (5 O), In at 2.27 Å (6 O), In at 2.59 Å (6 O)", "Bader_charge_e": -0.73}]}, "other_charges'_lowest_forms,_with_electrons_at_the_conduction_edge": {"−1": {"away_Å": 4.8, "over_this_start,_with_that_move_but_no_barrier_eV": {"HSE06, relaxed": 0.02}}, "−2": {"away_Å": 4.6, "over_this_start,_with_that_move_but_no_barrier_eV": {"r²SCAN": -1.16, "HSE06": -1.44, "DD-PBE0": -2.05, "HISS": -2.37, "HSE06, relaxed": -1.48}}}, "search": "36 relaxations at neighbouring places, 16 NEBs and 16 saddles, some of which may be the same", "hops": [{"hop": "the O–O bond passes to another pair of O", "saddles_on_the_way": 3, "film's_change": {"furthest_move": "O by 1.85 Å", "move_over_0.5_Å": "3 O", "bonds_broken": "2 In–O and 1 Zn–O", "bonds_made": "2 In–O and 1 Zn–O"}, "saddle": {"its_unstable_mode_moves_most": "O", "bonds": ["O–O at 1.957 Å", "O–O at 2.066 Å"], "its_anions": [{"atom": "O", "its_metals_(and_how_many_O_each_has)": "Zn at 1.97 Å (4 O), Zn at 1.97 Å (4 O), In at 2.32 Å (6 O)", "Bader_charge_e": -1.01}, {"atom": "O", "its_metals_(and_how_many_O_each_has)": "In at 2.14 Å (5 O), Zn at 2.17 Å (5 O), In at 2.35 Å (6 O), In at 2.55 Å (6 O)", "Bader_charge_e": -1.06}, {"atom": "O", "its_metals_(and_how_many_O_each_has)": "In at 2.14 Å (6 O), In at 2.18 Å (6 O), In at 2.18 Å (5 O)", "Bader_charge_e": -0.78}], "moving_O's_metals": "In at 2.14 Å (6 O), In at 2.18 Å (6 O), In at 2.18 Å (5 O)", "atoms_within_3.5_Å_of_the_moving_O_xyz": "O 0.00 0.00 0.00; O -0.90 1.58 0.72; O 0.70 -1.39 -1.36; In -2.12 -0.13 -0.27; In 0.55 1.12 -1.79; In 1.73 0.63 1.18; O 2.38 0.73 -0.83; O -1.51 0.90 -2.17; In -0.05 -2.90 -0.05; O -2.21 -0.52 1.86; Zn -0.54 -1.21 2.72; O 0.57 -2.44 1.81; O -2.12 -2.24 -0.74; O 0.94 0.15 3.05; Zn -1.62 1.30 2.54; Zn 2.84 -1.07 -1.54; O 0.46 3.19 -1.37", "imaginary_wavenumber_cm⁻¹": 279}, "end": {"it_is": "a peroxide ion", "bonds": ["O–O at 1.484 Å"], "its_anions": [{"atom": "O", "its_metals_(and_how_many_O_each_has)": "In at 2.20 Å (5 O), In at 2.20 Å (6 O), In at 2.23 Å (6 O)", "Bader_charge_e": -0.74}, {"atom": "O", "its_metals_(and_how_many_O_each_has)": "Zn at 1.99 Å (4 O), Zn at 2.00 Å (4 O), In at 2.56 Å (6 O)", "Bader_charge_e": -0.72}]}, "end_over_the_start_eV": {"r²SCAN": 0.28, "HSE06": 0.33, "DD-PBE0": 0.33, "HISS": 0.41, "HSE06, relaxed": 0.32}, "barrier_eV": {"r²SCAN": 1.1, "HSE06": 1.62, "DD-PBE0": 1.64, "HISS": 1.95, "HSE06, relaxed": 1.63}, "barrier's_range_across_methods": {"eV": 0.86, "percent_of_their_mean": 54}, "zero-point_change_eV": -0.05, "rates": {"100 °C": {"prefactor_THz": 25.0, "log10_of_the_rate_per_second": {"r²SCAN": -1.4, "HSE06": -8.5, "DD-PBE0": -8.7, "HISS": -13.0, "HSE06, relaxed": -8.7}, "range_in_decades": 11.6}, "250 °C": {"prefactor_THz": 20.0, "log10_of_the_rate_per_second": {"r²SCAN": 2.7, "HSE06": -2.3, "DD-PBE0": -2.5, "HISS": -5.5, "HSE06, relaxed": -2.4}, "range_in_decades": 8.2}, "400 °C": {"prefactor_THz": 18.0, "log10_of_the_rate_per_second": {"r²SCAN": 5.0, "HSE06": 1.1, "DD-PBE0": 1.0, "HISS": -1.4, "HSE06, relaxed": 1.0}, "range_in_decades": 6.4}}, "notes": ["At the saddle, in HSE06, DD-PBE0 and HISS, it's at least partly spin-polarised, though the structure was found without spin."]}], "barriers_of_the_other_hops_that_were_found,_in_r²SCAN_at_the_lower_cutoff_eV": [1.18, 1.2, 1.55, 1.61, 1.71, 1.95], "notes": ["In r²SCAN, HSE06, DD-PBE0, HISS and relaxed HSE06, another charge's lowest form lies under the top of every hop that was found, so it may sooner change its charge in a film that has free electrons. Doing so in place may take more."]}], "note_on_the_runs": "A run of rough relaxations has up to four, with the time of all and the steps of the longest.", "run_times": ["rough r²SCAN relaxations of a search, in our DFT code, 27 runs (157 atoms): 313 to 2,830 s each on 4 vCPUs (AMD EPYC, Intel Xeon).", "rough r²SCAN bands, with their saddles and descents, in our DFT code, 68 runs (157 atoms): 141 to 4,294 s each on 4 vCPUs (AMD EPYC, Intel Xeon).", "r²SCAN saddle search and single point, in our DFT code, 3 runs (157 atoms): 219 to 724 s each on 8 vCPUs (AMD EPYC, Intel Xeon).", "single points in HSE06, DD-PBE0, HISS, with the search for lower states, in our DFT code, 6 runs (157 atoms): 39 to 184 s each on one H100.", "HSE06 saddle search and single point, in our DFT code, 3 runs (157 atoms): 29 to 31 s each on one H100.", "r²SCAN relaxation and single point, in our DFT code, 3 runs (157 atoms): 131 to 335 s each on 8 vCPUs (AMD EPYC, Intel Xeon).", "HSE06 relaxation and single point, in our DFT code, 3 runs (157 atoms): 26 to 30 s each on one H100.", "the whole cell's rough r²SCAN force constants, by finite differences, in our DFT code, 5 runs (157 atoms): 159 to 210 s each on one H100."]}